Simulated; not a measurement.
{"series": "Cr at the grain boundaries of Mo (bcc)", "what_changes": "the boundary", "about": "These values are gathered from the members' own records, and the series may have further members that aren't given here. A pair of members is compared in the methods that have both. The methods disagree on it if two put it in opposite orders, each by more than any stated margin, and it's otherwise too close to tell if one is within that margin. Signs are counted likewise. A percentage is null where the mean size is within the margin. Agreement between methods doesn't show that they're right.", "quantities": [{"quantity": "segregation energy, in eV: the guest's lowest form at the boundary less its lowest in the bulk, so negative where it's bound", "methods_and_checks": ["r²SCAN relaxations, from a learned potential's search, with the other methods as single points on those structures, scaled to their own lattices. They're at 0 K, with one guest in a small periodic cell. In our tests on 14 cases in metals, twice the area moved the lowest segregation energy by 0.04 eV on average (6% of the mean size, and at most 0.20 eV), and the change in the work of separation by 0.05 eV on average (5% of the mean size, and at most 0.39 eV). Harder searches on other potentials found a form over 0.05 eV lower, in the bulk or at the boundary, in none of 40 random cases, and on the faces in 1 of 40. This sort missed its lab check, of segregation energies in metals. Differences between guests' enthalpies in one metal were off by 0.43 eV, or 139% of their measured size. The median of three of our higher-energy boundaries stood for a polycrystal. Ours is the lowest site's energy at 0 K, while a measurement is made hot, and averages over many sites."], "members": [{"member": "Σ3 (112)[1-10] symmetric tilt boundary", "r²SCAN": -0.04, "PBEsol": -0.05, "RPBE": -0.05}, {"member": "Σ3 (110) twist boundary", "r²SCAN": -0.05, "PBEsol": -0.05, "RPBE": -0.05}, {"member": "Σ5 (310)[001] symmetric tilt boundary", "r²SCAN": -0.21, "PBEsol": -0.18, "RPBE": -0.17}, {"member": "Σ13 (431)[-111] symmetric tilt boundary", "r²SCAN": -0.49, "PBEsol": -0.52, "RPBE": -0.45}, {"member": "Σ13 (510)[001] symmetric tilt boundary", "r²SCAN": -0.48, "PBEsol": -0.47, "RPBE": -0.43}, {"member": "Σ7 (321)[-111] symmetric tilt boundary", "PBEsol": -0.57, "RPBE": -0.49}, {"member": "Σ3 (111)[1-10] symmetric tilt boundary", "r²SCAN": -0.66, "PBEsol": -0.66, "RPBE": -0.58}, {"member": "Σ11 (113)[1-10] symmetric tilt boundary", "r²SCAN": -0.78, "PBEsol": -0.8, "RPBE": -0.71}, {"member": "Σ17 (530)[001] symmetric tilt boundary", "r²SCAN": -0.42, "PBEsol": -0.41, "RPBE": -0.37}, {"member": "Σ9 (114)[1-10] symmetric tilt boundary", "r²SCAN": -0.73, "PBEsol": -0.74, "RPBE": -0.65}, {"member": "Σ19 (116)[1-10] symmetric tilt boundary", "r²SCAN": -0.95, "PBEsol": -0.98, "RPBE": -0.86}, {"member": "Σ5 (210)[001] symmetric tilt boundary", "r²SCAN": -0.48, "PBEsol": -0.5, "RPBE": -0.45}, {"member": "Σ9 (221)[1-10] symmetric tilt boundary", "r²SCAN": -0.91, "PBEsol": -0.92, "RPBE": -0.82}, {"member": "Σ5 (001) twist boundary", "r²SCAN": -0.43, "PBEsol": -0.4, "RPBE": -0.37}]}, {"quantity": "change in the ideal work of separation, in eV for each guest, when the boundary is parted into two free faces, with the guest in its lowest form on or just under either face", "methods_and_checks": ["r²SCAN relaxations, from a learned potential's search, with the other methods as single points on those structures, scaled to their own lattices. They're at 0 K, with one guest in a small periodic cell. In our tests on 14 cases in metals, twice the area moved the lowest segregation energy by 0.04 eV on average (6% of the mean size, and at most 0.20 eV), and the change in the work of separation by 0.05 eV on average (5% of the mean size, and at most 0.39 eV). Harder searches on other potentials found a form over 0.05 eV lower, in the bulk or at the boundary, in none of 40 random cases, and on the faces in 1 of 40. This sort passed its lab check, of the sign of a guest's effect on cohesion in metals. Most of those measurements are loose, and the size of the change is unchecked."], "members": [{"member": "Σ3 (112)[1-10] symmetric tilt boundary", "r²SCAN": -0.37, "PBEsol": 0.2, "RPBE": 0.02}, {"member": "Σ3 (110) twist boundary", "r²SCAN": -0.31, "PBEsol": 0.23, "RPBE": 0.04}, {"member": "Σ5 (310)[001] symmetric tilt boundary", "r²SCAN": -0.65, "PBEsol": 0.09, "RPBE": -0.19}, {"member": "Σ13 (431)[-111] symmetric tilt boundary", "r²SCAN": -0.08, "PBEsol": 0.6, "RPBE": 0.31}, {"member": "Σ13 (510)[001] symmetric tilt boundary", "r²SCAN": -0.6, "PBEsol": 0.23, "RPBE": -0.08}, {"member": "Σ7 (321)[-111] symmetric tilt boundary", "r²SCAN": -0.04, "PBEsol": 0.66, "RPBE": 0.36}, {"member": "Σ3 (111)[1-10] symmetric tilt boundary", "r²SCAN": 0.12, "PBEsol": 0.87, "RPBE": 0.52}, {"member": "Σ11 (113)[1-10] symmetric tilt boundary", "r²SCAN": 0.09, "PBEsol": 0.87, "RPBE": 0.51}, {"member": "Σ17 (530)[001] symmetric tilt boundary", "r²SCAN": -0.46, "PBEsol": 0.32, "RPBE": 0.0}, {"member": "Σ9 (114)[1-10] symmetric tilt boundary", "r²SCAN": -0.03, "PBEsol": 0.74, "RPBE": 0.4}, {"member": "Σ19 (116)[1-10] symmetric tilt boundary", "r²SCAN": -0.09, "PBEsol": 0.77, "RPBE": 0.37}, {"member": "Σ5 (210)[001] symmetric tilt boundary", "note": "Relaxed again without the guest, the host of the form that the cut leaves ends in another form, 0.25 eV below the clean parted cell in r²SCAN. The guest's energies there count from that host. If it takes that form only once the guest has gone, they're too high by as much.", "r²SCAN": -0.56, "PBEsol": 0.22, "RPBE": -0.06}, {"member": "Σ9 (221)[1-10] symmetric tilt boundary", "r²SCAN": 0.13, "PBEsol": 0.92, "RPBE": 0.56}, {"member": "Σ5 (001) twist boundary", "note": "The host's moves on the faces count from a stored cell, which moves by up to 0.5 Å with no guest.", "r²SCAN": 0.19}]}]}